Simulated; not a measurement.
{"formula": "Y6IrBr10", "space_group": "P-1", "property": "effective masses", "method": {"name": "r²SCAN+rVV10 without spin–orbit coupling or phonons, as the bare bands' conductivity masses, averaged over each edge's carriers at 300 K", "program": "The DFT code and BoltzTraP2 26.3.1"}, "notes": ["A carrier's mass is the harmonic mean over directions.", "The distance to the next band is the least at one k-point, among the states within 0.1 eV of the edge.", "A density-of-states mass is that of one band with both spins which would hold as many carriers.", "Spin–orbit coupling on its heavy atoms can change the masses markedly.", "The moments are held in their order, which a real crystal may have lost at 300 K. Another order, even of nearly the same energy, can halve or double a heavy mass.", "Coordinates of k are in the reciprocal axes of the conventional cell.", "The remaining notes are on the crystal's structure and ground state.", "The ground state's two gaps alone don't show whether spin–orbit coupling has inverted the bands.", "r²SCAN+rVV10 can choose the wrong magnetic order, or give one to a crystal that really has none."], "caution": "Some of these results are doubtful; see the notes after them.", "structure": {"cell": {"a": 7.25, "b": 9.001, "c": 9.109, "alpha": 108.83, "beta": 97.27, "gamma": 106.09}, "sites": [["Y", "2i", 0.026, 0.7004, 0.9074], ["Y", "2i", 0.1253, 0.0447, 0.7457], ["Y", "2i", 0.3747, 0.1433, 0.1844], ["Ir", "1a", 0, 0, 0], ["Br", "2i", 0.0901, 0.3728, 0.8216], ["Br", "2i", 0.1998, 0.7304, 0.6399], ["Br", "2i", 0.2663, 0.0885, 0.4649], ["Br", "2i", 0.3665, 0.4684, 0.279], ["Br", "2i", 0.4483, 0.8169, 0.0877]], "relaxed_in": "r²SCAN+rVV10", "starting_structure": "a guess, made by putting other elements into another crystal's structure, and relaxing or resizing it with learned potentials"}, "values": {"electron_mass_mₑ": 8.5, "electron_masses_by_direction_mₑ": {"at 10° from [01−1]": 5.6, "at 14° from [1−1−1]": 9.4, "at 15° from [111]": 15}, "electron_density_of_states_mass_mₑ": 5.6, "effective_density_of_conduction_states_at_300_K_per_cm3": 3.3e+20, "conduction_bottom_at": "near k = (0.06, 0.19, 0.03)", "distance_to_the_next_conduction_band_of_its_spin_eV": 0.79, "distance_to_the_conduction_bottom_of_the_other_spin_eV": 0.81, "hole_mass_mₑ": 1.4, "hole_masses_by_direction_mₑ": {"at 4° from c": 0.62, "at 15° from [1−10]": 3.0, "at 23° from the normal to the bc plane": 5.8}, "hole_density_of_states_mass_mₑ": 1.7, "effective_density_of_valence_states_at_300_K_per_cm3": 5.6e+19, "valence_top_at": "near k = (0.43, −0.12, 0)", "distance_to_the_next_valence_band_of_its_spin_eV": 0.18, "distance_to_the_valence_top_of_the_other_spin_eV": 0.07}, "ground_state": {"method": "r²SCAN+rVV10", "program": "dft", "energy_above_hull_meV_per_atom": 0, "magnetic_order": "ferromagnetic", "kind_of_order_is_decided_in_this_method": false}, "notes_on_the_results": {"notes": ["HSE06 puts the conduction bottom at zone-boundary point k = (0, 0.5, 0), so the electrons' masses may differ from these.", "HSE06 puts the valence top at zone-boundary point k = (0.5, 0, 0), so the holes' masses may differ from these.", "The gap of these bands, 0.13 eV, is well under HSE06's, 0.48, so their edges may be other states than the real ones, or have other shapes.", "The remaining notes are on the crystal's structure and ground state.", "In r²SCAN+rVV10, a gap as narrow as this crystal's is often half the real one, or less."], "on_the_method": {"known_error": "We have no test on magnets or on bands as narrow as its electrons', whose masses depend strongly on the functional, and whose real carriers often hop as small polarons."}}, "run_times": {"this_property": ["r²SCAN+rVV10 single point with band energies, 6 runs (17 atoms, 80 k-points, spin-polarised): from 49 s (bands at 2 k-points) to 2.7 min (bands at 320 k-points) on 16 vCPUs (Intel Xeon), summing to 10 min.", "BoltzTraP2, band interpolation and Boltzmann transport (17 atoms, 6 bands, 572 irreducible k-points): 9 s on 4 vCPUs (AMD EPYC).", "Together these used 2.8 vCPU-hours."]}}